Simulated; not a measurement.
{"property": "how strain changes a hop's barrier", "host": "rutile SnO2", "formula": "SnO2", "defect": "an interstitial Ge", "symbol": "Ge_i", "charges": [4], "method": "Plane-wave PAW DFT, as the runs below name it.", "no_result": "The saddle search stopped at step 4 on a point that it couldn't confirm as either a saddle or a minimum.", "run_times": ["r²SCAN relaxation and search for lower states of the perfect supercell, in the DFT code (120 atoms): 69 s on 8 vCPUs (AMD EPYC).", "r²SCAN relaxation and search for lower states, in the DFT code (121 atoms): 267 s on 8 vCPUs (AMD EPYC 9755).", "r²SCAN relaxations and searches for lower states under strain of the perfect supercell, in the DFT code, 4 runs (120 atoms): 148 to 257 s each on 8 vCPUs (AMD EPYC, Intel Xeon).", "r²SCAN relaxations and searches for lower states under strain, in the DFT code (121 atoms): 1,551 s on 8 vCPUs (AMD EPYC 9755).", "r²SCAN saddle search and search for lower states, in the DFT code, 2 runs: 446 to 636 s each on 8 vCPUs (AMD EPYC 9755, Intel Xeon)."]}